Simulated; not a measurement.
{"formula": "Ti3Ru4Al", "space_group": "I4/mmm", "property": "orbital make-up of the electronic states", "method": {"name": "r²SCAN, with Löwdin's projections of the states", "program": "our DFT code", "known_error": "In our tests on 61 crystals, our DFT code and VASP agreed within 0.05 eV on a centre and 1 point on a share nine times in ten, but another choice of orbitals often changes a share by 10 to 60% of itself, and typically moves a centre by 0.1 eV, or by 0.3 for an early metal's d and 0.7 for a metal's p."}, "notes": ["Our DFT code projects the states on free atoms' orbitals, made orthogonal by Löwdin's method, and our own script averages over energy, so counts and shares are approximate.", "A shell's centre is the mean energy of the middle 80% of its filled states, over all its element's atoms, and its marks are the means around their 10% and 90% points. Its count includes its share of the bonds, so a formally empty shell has one too.", "Energies are from the Fermi level, and states are counted down to −12 eV, or −17 for Ti 3d and Al 3p. A shell may have gaps between its marks, so its centre is a mean and needn't be a level. Weight in a distant band can pull a mark far out, and the centre too.", "Densities of states are of both spins, and are converged to about 5%, except beside narrow peaks and in dips. Those at the Fermi level are averaged over about 0.1 eV, so beside a steep edge they take in its tail.", "The rest of the states lies in shells that aren't named, such as most elements' outer s, or in no orbital, as between the atoms. Most metals' empty p shells aren't projected on, so their neighbours' counts and shares take in part of that weight."], "structure": {"cell": {"a": 4.304, "c": 12.192}, "sites": [["Ti", "2a", 0, 0, 0], ["Ti", "4e", 0, 0, 0.2537], ["Ru", "8g", 0, 0.5, 0.1258], ["Al", "2b", 0, 0, 0.5]], "relaxed_in": "r²SCAN", "starting_structure": "a guess, made by putting other elements into another crystal's structure, and relaxing or resizing it with learned potentials"}, "values": {"filled_shells": {"Ti 3d": {"electrons_per_atom": 2.7, "centre_eV": -2.27, "lower_mark_eV": -4.1, "upper_mark_eV": -0.6}, "Ru 4d": {"electrons_per_atom": 7.4, "centre_eV": -2.39, "lower_mark_eV": -4.1, "upper_mark_eV": -0.8}, "Al 3p": {"electrons_per_atom": 2.2, "centre_eV": -3.25, "lower_mark_eV": -5.1, "upper_mark_eV": -0.7}}, "states_at_the_fermi_level_per_eV_per_atom": 0.33, "mean_states_per_eV_per_atom_in_ranges_from_the_fermi_level": {"−1.5 to 0 eV": 1.04, "−0.3 to 0 eV": 0.52, "0 to 0.3 eV": 0.24, "0 to 1.5 eV": 0.25}, "shares_at_the_fermi_level_percent": {"Ti 3d": 34, "Ru 4d": 32, "Al 3p": 10, "the rest": 24}, "states_at_the_fermi_level_per_eV_per_atom_of_its_element": {"Ti 3d": 0.3, "Ru 4d": 0.21, "Al 3p": 0.27}}, "ground_state": {"method": "r²SCAN", "program": "our DFT code", "energy_above_hull_meV_per_atom": 0, "magnetic_order": "none"}, "notes_on_the_results": {"notes": ["Within 1.5 eV of the Fermi level the density of states, per eV and atom and averaged over about 0.1 eV, is highest (1.64) at the lower end of that range. Within 1.5 eV of the Fermi level it is lowest (0.099) at +0.70 eV."]}, "run_times": {"this_property": ["Our DFT code, r²SCAN single point with density of states (8 atoms, 9×9×9 k-mesh, 16×16×16 k-mesh for the density of states): 17 s on 16 vCPUs (AMD EPYC)."]}}